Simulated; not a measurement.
{"formula": "Sc5Ir6Sn", "space_group": "Immm", "property": "orbital make-up of the electronic states", "method": {"name": "r²SCAN, with Löwdin's projections of the states", "program": "our DFT code", "known_error": "In our tests on 61 crystals, our DFT code and VASP agreed within 0.05 eV on a centre and 1 point on a share nine times in ten, but another choice of orbitals often changes a share by 10 to 60% of itself, and typically moves a centre by 0.1 eV, or by 0.3 for an early metal's d and 0.7 for a metal's p."}, "notes": ["Our DFT code projects the states on free atoms' orbitals, made orthogonal by Löwdin's method, and our own script averages over energy, so counts and shares are approximate.", "A shell's centre is the mean energy of the middle 80% of its filled states, over all its element's atoms, and its marks are the means around their 10% and 90% points. Its count includes its share of the bonds, so a formally empty shell has one too.", "Energies are from the Fermi level, and states are counted down to −12 eV, or −17 for Sc 3d, Sn 5s and Sn 5p. A shell may have gaps between its marks, so its centre is a mean and needn't be a level. Weight in a distant band can pull a mark far out, and the centre too.", "Densities of states are of both spins, and are converged to about 5%, except beside narrow peaks and in dips. Those at the Fermi level are averaged over about 0.1 eV, so beside a steep edge they take in its tail.", "The rest of the states lies in shells that aren't named, such as most elements' outer s, or in no orbital, as between the atoms. Most metals' empty p shells aren't projected on, so their neighbours' counts and shares take in part of that weight.", "The d shell of Sc is wide enough to take in part of the neighbours' states, so its weight in the filled states and at the Fermi level can be too high.", "These states are calculated without spin–orbit coupling, which would split Ir 5d and Sn 5p."], "caution": "The crystal's structure or ground state is in some doubt; see the notes after the results.", "values": {"filled_shells": {"Sc 3d": {"electrons_per_atom": 1.9, "centre_eV": -3.22, "lower_mark_eV": -5.2, "upper_mark_eV": -1.1}, "Ir 5d": {"electrons_per_atom": 8.1, "centre_eV": -3.27, "lower_mark_eV": -4.8, "upper_mark_eV": -1.9}, "Sn 5s": {"electrons_per_atom": 1.3, "centre_eV": -9.21, "lower_mark_eV": -10.3, "upper_mark_eV": -3.5}, "Sn 5p": {"electrons_per_atom": 2.9, "centre_eV": -4.82, "lower_mark_eV": -6.8, "upper_mark_eV": -1.4}}, "states_at_the_fermi_level_per_eV_per_atom": 0.32, "mean_states_per_eV_per_atom_in_ranges_from_the_fermi_level": {"−1.5 to 0 eV": 0.29, "−0.3 to 0 eV": 0.27, "0 to 0.3 eV": 0.51, "0 to 1.5 eV": 0.66}, "shares_at_the_fermi_level_percent": {"Ir 5d": 65, "Sc 3d": 15, "Sn 5p": 4, "Sn 5s": 1, "the rest": 15}, "states_at_the_fermi_level_per_eV_per_atom_of_its_element": {"Sc 3d": 0.12, "Ir 5d": 0.42, "Sn 5s": 0.042, "Sn 5p": 0.17}}, "structure": {"cell": {"a": 4.582, "b": 6.323, "c": 13.763}, "sites": [["Sc", "2a", 0, 0, 0], ["Sc", "4i", 0, 0, 0.3354], ["Sc", "4j", 0.5, 0, 0.1679], ["Ir", "4h", 0, 0.2543, 0.5], ["Ir", "8l", 0, 0.2484, 0.1675], ["Sn", "2d", 0.5, 0, 0.5]], "relaxed_in": "r²SCAN", "starting_structure": "a guess, made by putting other elements into another crystal's structure, and relaxing or resizing it with learned potentials"}, "ground_state": {"method": "r²SCAN", "program": "our DFT code", "energy_above_hull_meV_per_atom": 33, "magnetic_order": "ferromagnetic", "kind_of_order_is_decided_in_this_method": false}, "notes_on_the_results": {"notes": ["Within 1.5 eV of the Fermi level the density of states, per eV and atom and averaged over about 0.1 eV, is highest (0.89) at the upper end of that range. Within 1.5 eV of the Fermi level it is lowest (0.078) at −0.40 eV.", "The remaining notes are on the crystal's structure and ground state.", "The magnetic order is undecided, since the lowest states are too close to rank with confidence. DFT often gives a metal weak moments that the real one lacks, so this one's may not be real.", "The moments vanish in a run with spin–orbit coupling, so the magnetic order that is given may exist only without it."]}, "run_times": {"this_property": ["Our DFT code, r²SCAN single point with density of states (12 atoms, 8×8×8 k-mesh, 15×15×15 k-mesh for the density of states, spin-polarised): 3.4 min on 16 vCPUs (Intel Xeon)."]}}